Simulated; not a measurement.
{"formula": "Fr2PdI2Cl4", "space_group": "I4/mmm", "property": "orbital make-up of the electronic states", "method": {"name": "r²SCAN+rVV10, with Löwdin's projections of the states", "program": "our DFT code", "known_error": "In our tests on 61 crystals, our DFT code and VASP agreed within 0.05 eV on a centre and 1 point on a share nine times in ten, but another choice of orbitals often changes a share by 10 to 60% of itself, and typically moves a centre by 0.1 eV, or by 0.3 for an early metal's d and 0.7 for a metal's p."}, "notes": ["Our DFT code projects the states on free atoms' orbitals, made orthogonal by Löwdin's method, and our own script averages over energy, so counts and shares are approximate.", "A shell's centre is the mean energy of the middle 80% of its filled states, over all its element's atoms, and its marks are the means around their 10% and 90% points. Its count includes its share of the bonds, so a formally empty shell has one too.", "Energies are from the valence-band top, and states are counted down to −12 eV, or −17 for I 5p and Cl 3p. A shell may have gaps between its marks, so its centre is a mean and needn't be a level. Weight in a distant band can pull a mark far out, and the centre too.", "The shares of the highest filled and the lowest empty state are means over any states that are degenerate with them. Those within 0.3 eV can differ, since a flatter band nearby can outweigh that state.", "The rest of the states lies in shells that aren't named, such as most elements' outer s, or in no orbital, as between the atoms. Most metals' empty p shells aren't projected on, so their neighbours' counts and shares take in part of that weight.", "These states are calculated without spin–orbit coupling, which would split I 5p.", "The remaining notes are on the crystal's structure and ground state.", "Nearly all the compounds of Fr from which the hull is built are copies of like elements' compounds, so a missing competing phase is likelier than usual.", "With spin–orbit coupling a gap in r²SCAN+rVV10 is usually too narrow, so it needn't be nearer the real one than the gap without."], "caution": "The crystal's structure or ground state is in some doubt; see the notes after the results.", "values": {"filled_shells": {"Pd 4d": {"electrons_per_atom": 8.6, "centre_eV": -2.48, "lower_mark_eV": -4.5, "upper_mark_eV": -0.6}, "I 5p": {"electrons_per_atom": 5.1, "centre_eV": -1.53, "lower_mark_eV": -4.2, "upper_mark_eV": -0.2}, "Cl 3p": {"electrons_per_atom": 5.5, "centre_eV": -2.2, "lower_mark_eV": -4.4, "upper_mark_eV": -0.8}}, "shares_within_0.3_eV_of_the_valence_band_top_percent": {"I 5p": 68, "Cl 3p": 19, "Pd 4d": 11, "the rest": 2}, "shares_within_0.3_eV_of_the_conduction_band_bottom_percent": {"I 5p": 82, "Cl 3p": 9, "Pd 4d": 3, "the rest": 6}, "shares_of_the_highest_filled_state_percent": {"I 5p": 74, "Cl 3p": 24, "Pd 4d": 1}, "shares_of_the_lowest_empty_state_percent": {"I 5p": 87, "Cl 3p": 6, "the rest": 7}}, "structure": {"cell": {"a": 8.172, "c": 8.862}, "sites": [["Fr", "4d", 0, 0.5, 0.25], ["Pd", "2a", 0, 0, 0], ["I", "4e", 0, 0, 0.3401], ["Cl", "8h", 0.2004, 0.2004, 0]], "relaxed_in": "r²SCAN+rVV10", "starting_structure": "a guess, made by putting other elements into another crystal's structure, with its cell estimated from like compounds, by learned potentials and a fit to DFT's volumes"}, "ground_state": {"method": "r²SCAN+rVV10", "program": "our DFT code", "energy_above_hull_meV_per_atom": 0, "magnetic_order": "none"}, "notes_on_the_results": {"notes": ["The remaining notes are on the crystal's structure and ground state.", "In our tests on compounds of Rh, Ir, Pd, Pt or Au with oxygen or a halogen, so narrow a gap in r²SCAN+rVV10 was typically 45 to 65% narrower than HSE06's, which may itself be too wide."]}, "run_times": {"this_property": ["Our DFT code, r²SCAN+rVV10 single point with density of states (9 atoms, 5×5×5 k-mesh, 10×10×10 k-mesh for the density of states): 17 s on 16 vCPUs (AMD EPYC)."]}}